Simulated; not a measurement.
{"series": "Core-level shifts of the host's atoms around a guest on a site of C next to Ge on a site of Si in 4H-SiC", "what_changes": "the guest and the charge, and with them at times the shape or the kind of site", "about": "These values are gathered from the members' own records, and the series may have further members that aren't given here. A pair of members is compared in the methods that have both. The methods disagree on it if two put it in opposite orders, each by more than any stated margin, and it's otherwise too close to tell if one is within that margin. Signs are counted likewise. A percentage is null where the mean size is within the margin. Agreement between methods doesn't show that they're right.", "quantities": [{"quantity": "the Si 2p shift of the defect's own Si, or else of the one whose bonds it changes most, or if our count of bonds finds none, of the one within 5.5 Å that has the largest initial-state shift, against its own site in the perfect crystal (or, if it's on none, the mean of the sites), in eV", "methods_and_checks": ["Each is a ΔSCF shift in VASP, with a whole core hole, on r²SCAN's structure in a cell of 160 sites, and is positive for a higher binding energy. A small v is a vacancy. This method missed its lab check: r²SCAN's shifts of hosts' atoms were a mean 56% off those measured for the same bonds at surfaces, at interfaces and in films, mostly too large at charged defects and too small at neutral ones, and its shifts of guests were 89% off. That of Si–H in silicon had the wrong sign, and no metal's line was checked. In our tests on a few gas molecules, the frozen core of this PAW file for Si made Si 2p shifts about 10% larger than all-electron ΔSCF's in PySCF with bonds to F or Cl, and about 20% with bonds to O."], "members": [{"member": "B_C–Ge_Si(-1)", "note": "The Si is on or near a site of its own, 1.9 Å from the nearest part of the defect, and has 1 B at 1.90 Å and 3 C at 1.90 to 1.91 Å. The site of C that holds B is of kind 2 of 2, which has 4 Si at 1.89 Å in the perfect crystal. The site of Si that holds Ge is of kind 2 of 2, which has 4 C at 1.89 to 1.90 Å in the perfect crystal.", "r²SCAN": -1.19, "HSE06": -1.19, "PBEsol": -1.12}, {"member": "F_C–Ge_Si(-1)", "note": "The Si is on or near a site of its own, 2.5 Å from the nearest part of the defect, and has 3 C at 1.85 Å and 3 Si at 2.50 to 2.52 Å. The site of C that holds F is of kind 1 of 2, which has 4 Si at 1.88 to 1.90 Å in the perfect crystal. The site of Si that holds Ge is of kind 1 of 2, which has 4 C at 1.88 to 1.89 Å in the perfect crystal.", "r²SCAN": -1.51, "HSE06": -1.58, "PBEsol": -1.34}], "agreement": {"margin": 0.1, "all methods": {"on_each_member's_sign": {"agree": 2, "disagree": 0}, "on_each_pair's_order": {"agree": 1, "disagree": 0}}, "HSE06 against r²SCAN": {"on_each_member's_sign": {"agree": 2, "disagree": 0}, "on_each_pair's_order": {"agree": 1, "disagree": 0}, "mean_difference": -0.035, "mean_absolute_difference_as_percent_of_the_mean_size": 2.6, "mean_absolute_difference_in_changes_between_members_as_percent_of_their_mean_size": 21.9}, "PBEsol against r²SCAN": {"on_each_member's_sign": {"agree": 2, "disagree": 0}, "on_each_pair's_order": {"agree": 1, "disagree": 0}, "mean_difference": 0.12, "mean_absolute_difference_as_percent_of_the_mean_size": 8.9, "mean_absolute_difference_in_changes_between_members_as_percent_of_their_mean_size": 31.3}}}, {"quantity": "the C 1s shift of any C that is bonded to H, or else of the defect's own C, or else of the one whose bonds it changes most, or if our count of bonds finds none, of the one within 5.5 Å that has the largest initial-state shift, against its own site in the perfect crystal (or, if it's on none, the mean of the sites), in eV", "methods_and_checks": ["Each is a ΔSCF shift in VASP, with a whole core hole, on r²SCAN's structure in a cell of 160 sites, and is positive for a higher binding energy. A small v is a vacancy. This method missed its lab check: r²SCAN's shifts of hosts' atoms were a mean 56% off those measured for the same bonds at surfaces, at interfaces and in films, mostly too large at charged defects and too small at neutral ones, and its shifts of guests were 89% off. That of Si–H in silicon had the wrong sign, and no metal's line was checked."], "members": [{"member": "F_C–Ge_Si(+1)", "note": "The C is on or near a site of its own, 2.0 Å from the nearest part of the defect, and has 3 Si at 1.88 to 1.91 Å and 1 Ge at 2.05 Å. The site of C that holds F is of kind 2 of 2, which has 4 Si at 1.89 Å in the perfect crystal. The site of Si that holds Ge is of kind 2 of 2, which has 4 C at 1.89 to 1.90 Å in the perfect crystal.", "r²SCAN": 0.48, "HSE06": 0.5, "PBEsol": 0.48}, {"member": "F_C–Ge_Si(+3)", "note": "The C is on or near a site of its own, 1.9 Å from the nearest part of the defect, and has 3 Si at 1.88 to 1.93 Å and 1 Ge at 1.89 Å. The site of C that holds F is of kind 1 of 2, which has 4 Si at 1.88 to 1.90 Å in the perfect crystal. The site of Si that holds Ge is of kind 2 of 2, which has 4 C at 1.89 to 1.90 Å in the perfect crystal.", "r²SCAN": 1.53, "HSE06": 1.55, "PBEsol": 1.48}], "agreement": {"margin": 0.1, "all methods": {"on_each_member's_sign": {"agree": 2, "disagree": 0}, "on_each_pair's_order": {"agree": 1, "disagree": 0}}, "HSE06 against r²SCAN": {"on_each_member's_sign": {"agree": 2, "disagree": 0}, "on_each_pair's_order": {"agree": 1, "disagree": 0}, "mean_difference": 0.02, "mean_absolute_difference_as_percent_of_the_mean_size": 2.0, "mean_absolute_difference_in_changes_between_members_as_percent_of_their_mean_size": 0.0}, "PBEsol against r²SCAN": {"on_each_member's_sign": {"agree": 2, "disagree": 0}, "on_each_pair's_order": {"agree": 1, "disagree": 0}, "mean_difference": -0.025, "mean_absolute_difference_as_percent_of_the_mean_size": 2.5, "mean_absolute_difference_in_changes_between_members_as_percent_of_their_mean_size": 4.8}}}]}